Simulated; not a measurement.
{"series": "Adsorption of the compounds MCp2 on bare β-Ga₂O₃(010)", "what_changes": "the central atom M", "about": "These values are gathered from the members' own records, and the series may have further members that aren't given here. A pair of members is compared in the methods that have both. The methods disagree on it if two put it in opposite orders, each by more than any stated margin, and it's otherwise too close to tell if one is within that margin. Signs are counted likewise. A percentage is null where the mean size is within the margin. Agreement between methods doesn't show that they're right.", "quantities": [{"quantity": "adsorption energy, in eV", "methods_and_checks": ["Plane-wave PAW DFT, with one adsorbate in a periodic slab's cell. A learned potential proposed the poses, r²SCAN+rVV10 relaxed the best, and the other functionals took its lowest structure, which they relaxed again on metals and left as it was elsewhere, so another form may be lower in them. Each value is for the lowest structure found in which the adsorbate stays whole, counted from the clean slab and the free adsorbate, and is negative for binding. A member that reacted in every start, or in effect in its lowest structure, is missing. Reactions weren't searched for and no barrier was calculated, so a member with no remark on a lower product may be only metastable too. Members can also differ in their cell, as each one's coverage shows, and unlike surfaces in their slab's thickness and in how fully they're ended."], "members": [{"member": "MgCp2", "note": "0.7 per nm²; Mg bonded to the surface's O at 1.96 Å, with 6 Mg–C bonds much stretched, with 3 Ga–O bonds of the slab opened; counted from a metastable form of the clean slab; its class is unchecked against measurements; its own record has a doubt", "r²SCAN+rVV10": -4.17, "rev-vdW-DF2": -3.95, "RPBE-D3": -4.06, "HSE06-D3": -4.39, "ωB97M-V": -4.23}, {"member": "CoCp2", "note": "0.7 per nm²; C bonded to the surface's Ga at 2.12 Å; counted from a metastable form of the clean slab; the search also met a lower product of a reaction, at -2.35 eV in r²SCAN+rVV10; its class is unchecked against measurements", "r²SCAN+rVV10": -1.56, "rev-vdW-DF2": -1.38, "RPBE-D3": -1.32, "HSE06-D3": -1.44, "ωB97M-V": -1.36}, {"member": "RuCp2", "note": "0.7 per nm²; Ru bonded to the surface's Ga at 2.91 Å; counted from a metastable form of the clean slab; its class is unchecked against measurements", "r²SCAN+rVV10": -1.26, "rev-vdW-DF2": -0.98, "RPBE-D3": -0.95, "HSE06-D3": -1.23, "ωB97M-V": -1.22}], "agreement": {"margin": 0.05, "all methods": {"on_each_member's_sign": {"agree": 3, "disagree": 0}, "on_each_pair's_order": {"agree": 3, "disagree": 0}}, "rev-vdW-DF2 against r²SCAN+rVV10": {"on_each_member's_sign": {"agree": 3, "disagree": 0}, "on_each_pair's_order": {"agree": 3, "disagree": 0}, "mean_difference": 0.227, "mean_absolute_difference_as_percent_of_the_mean_size": 9.7, "mean_absolute_difference_in_changes_between_members_as_percent_of_their_mean_size": 3.4}, "RPBE-D3 against r²SCAN+rVV10": {"on_each_member's_sign": {"agree": 3, "disagree": 0}, "on_each_pair's_order": {"agree": 3, "disagree": 0}, "mean_difference": 0.22, "mean_absolute_difference_as_percent_of_the_mean_size": 9.4, "mean_absolute_difference_in_changes_between_members_as_percent_of_their_mean_size": 6.9}, "HSE06-D3 against r²SCAN+rVV10": {"on_each_member's_sign": {"agree": 3, "disagree": 0}, "on_each_pair's_order": {"agree": 3, "disagree": 0}, "mean_difference": -0.0233, "mean_absolute_difference_as_percent_of_the_mean_size": 5.3, "mean_absolute_difference_in_changes_between_members_as_percent_of_their_mean_size": 11.7}, "ωB97M-V against r²SCAN+rVV10": {"on_each_member's_sign": {"agree": 3, "disagree": 0}, "on_each_pair's_order": {"agree": 3, "disagree": 0}, "mean_difference": 0.06, "mean_absolute_difference_as_percent_of_the_mean_size": 4.3, "mean_absolute_difference_in_changes_between_members_as_percent_of_their_mean_size": 8.9}}}]}